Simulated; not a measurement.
{"formula": "Y10Al3Sb3", "space_group": "P-62m", "property": "Bader charges", "method": {"name": "r²SCAN, with Bader's analysis of an all-electron density by linearised augmented plane waves (LAPW), on the structure that was relaxed by PAW", "program": "The DFT code, after a first analysis in the DFT code", "known_error": "LAPW is used since a first analysis by PAW showed a very flat density between the atoms. There a small change of the density can create, remove or multiply the electrons outside the atoms, and the DFT code warns that even a small error or strain can change an atom's charge by over 1 e. We give no figure for LAPW's own error, and these values are for one functional, one volume and one k-mesh, and for its default basis. A larger basis can still change or remove a faint maximum."}, "notes": ["Sites are numbered by element in the order of the structure's list, and are given only where an element's atoms differ by 0.05 e or more.", "A Bader charge is not an oxidation state: in a salt it's usually smaller, and in an alloy it also counts how the atoms share the space.", "Our own script averages the atoms' charges, and gives any maximum of the density on a bond between two like atoms of a non-metal or metalloid to those atoms.", "Electrons between the atoms, as in an electride, count as an atom's unless the density has a maximum there.", "The values leave out spin–orbit coupling."], "caution": "The crystal's structure or ground state is in some doubt; see the notes after the results.", "values": {"mean_charges_e": {"Y": 1.33, "Al": -2.24, "Sb": -2.08}, "charges_of_unlike_sites_e": {"Y1": 1.34, "Y2": 1.23, "Y3": 1.39}, "mean_basin_volumes_Å3": {"Y": 20.2, "Al": 38.5, "Sb": 40.8}, "electrons_outside_the_atoms_per_formula_unit": 0.28}, "structure": {"cell": {"a": 8.852, "c": 6.527}, "sites": [["Y", "3f", 0.2394, 0, 0], ["Y", "3g", 0.7601, 0, 0.5], ["Y", "4h", "1/3", "2/3", 0.2422], ["Al", "3f", 0.6048, 0, 0], ["Sb", "3g", 0.3961, 0, 0.5]], "relaxed_in": "r²SCAN", "starting_structure": "a guess, made by putting other elements into another crystal's structure, and relaxing or resizing it with learned potentials"}, "ground_state": {"method": "r²SCAN", "program": "dft", "energy_above_hull_meV_per_atom": 0, "magnetic_order": "ferromagnetic", "kind_of_order_is_decided_in_this_method": false}, "notes_on_the_results": {"notes": ["The density has maxima away from the nuclei, whose 0.28 electrons per formula unit belong to no atom.", "Those maxima are faint: on the way to a nearby nucleus the density falls by at most 0.18%. The charges of a formula unit's atoms add up to the electrons outside the atoms, and so depend on them too.", "A run by PAW on the same build, with a cutoff of 700 eV, has 0.26 electrons per formula unit outside the atoms, and the same charges within 0.02 e.", "The LAPW run was spin-polarised, and its cell of 16 atoms ended with an absolute magnetisation of 1.28 μB, for the first analysis's 1.23. Its warning lost_moment compares with the moments that it began with.", "The remaining notes are on the crystal's structure and ground state.", "The magnetic order is undecided, since the lowest states are too close to rank with confidence. DFT often gives a metal weak moments that the real one lacks, so this one's may not be real."]}, "run_times": {"this_property": ["r²SCAN single point with Bader charges (16 atoms, 288 k-points, spin-polarised): 84 s on 16 vCPUs (AMD EPYC).", "r²SCAN all-electron LAPW single point with Bader charges (16 atoms, 288 k-points, spin-polarised): 45 min on 4 vCPUs (Intel Xeon).", "r²SCAN single point with Bader charges (16 atoms, 288 k-points, spin-polarised, 700 eV cutoff): 3.5 min on 4 vCPUs (Intel Xeon).", "Together these used 3.6 vCPU-hours."]}}